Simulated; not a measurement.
{"formula": "RaLaCuO2(BO3)", "space_group": "P4bm", "property": "effective masses", "method": {"name": "r²SCAN without spin–orbit coupling or phonons, as the bare bands' conductivity masses, averaged over each edge's carriers at 300 K", "program": "The DFT code and BoltzTraP2 26.3.1", "known_error": "We have no test on magnets, whose masses depend strongly on the functional."}, "notes": ["A carrier's mass is the harmonic mean over directions.", "The distance to the next band is the least at one k-point, among the states within 0.1 eV of the edge.", "The moments are held in their order, which a real crystal may have lost at 300 K. Another order, even of nearly the same energy, can halve or double a heavy mass.", "Values are capped at 50 mₑ. A heavier mass is only rough, and the interpolation's noise can make it far too light.", "The remaining notes are on the crystal's structure and ground state.", "Nearly all the compounds of Ra from which the hull is built are copies of like elements' compounds, so a missing competing phase is likelier than usual.", "r²SCAN can choose the wrong magnetic order, or give one to a crystal that really has none."], "caution": "Some of these results are doubtful; see the notes after them.", "structure": {"cell": {"a": 5.606, "c": 7.671}, "sites": [["Ra", "2a", 0, 0, 0], ["La", "2a", 0, 0, 0.4983], ["Cu", "2b", 0.5, 0, 0.276], ["B", "2b", 0.5, 0, 0.7629], ["O", "2b", 0.5, 0, 0.9435], ["O", "4c", 0.1527, 0.6527, 0.6761], ["O", "4c", 0.2525, 0.7525, 0.2919]], "relaxed_in": "r²SCAN", "starting_structure": "a guess, made by putting other elements into another crystal's structure, with its cell estimated from like compounds, by learned potentials and a fit to DFT's volumes"}, "values": {"electron_mass_mₑ": 0.97, "electron_masses_by_direction_mₑ": {"in the ab plane": 0.65, "along c": 45}, "electron_density_of_states_mass_mₑ": 1.8, "effective_density_of_conduction_states_at_300_K_per_cm3": 5.9e+19, "conduction_bottom_at": "M", "distance_to_the_next_conduction_band_of_its_spin_eV": 3.91, "hole_mass_mₑ": 0.61, "hole_masses_by_direction_mₑ": {"in the ab plane": 0.41, "along c": "over 50"}, "hole_density_of_states_mass_mₑ": 2.3, "effective_density_of_valence_states_at_300_K_per_cm3": 8.8e+19, "valence_top_at": "X", "distance_to_the_next_valence_band_of_its_spin_eV": 0.78}, "ground_state": {"method": "r²SCAN", "program": "dft", "energy_above_hull_meV_per_atom": 0, "magnetic_order": "antiferromagnetic"}, "notes_on_the_results": {"notes": ["Holes, whose edge lies at X: 0.41 mₑ in the ab plane and 140 along c, with a harmonic mean of 0.61. Their density-of-states mass, with all bands and valleys, is 2.31 mₑ. At the edge's own wavevector, the next band of its spin lies 0.94 eV lower. Among the states within 0.1 eV of the edge, that vertical distance falls to about 0.78 eV.", "The gap of these bands, 0.50 eV, is well under HSE06's, 2.68, but HSE06 can overstate the gaps of such compounds, so either may be the nearer.", "The remaining notes are on the crystal's structure and ground state.", "Without a U, the gap in r²SCAN of a compound with moments on an open d shell can be several times too narrow."]}, "run_times": {"this_property": ["r²SCAN single point with band energies, 6 runs (18 atoms, 150 k-points, spin-polarised): from 58 s (bands at 50 k-points) to 3.4 min (bands at 320 k-points) on 16 vCPUs, summing to 16 min.", "BoltzTraP2, band interpolation and Boltzmann transport (18 atoms, 4 bands, 756 irreducible k-points): 17 s on 4 vCPUs (Intel Xeon).", "Together these used 4.2 vCPU-hours."]}}